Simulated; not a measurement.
{"series": "Ideal strengths of rock-salt LiF", "what_changes": "the load", "about": "These values are gathered from the members' own records, and the series may have further members that aren't given here. A pair of members is compared in the methods that have both. The methods disagree on it if two put it in opposite orders, each by more than any stated margin, and it's otherwise too close to tell if one is within that margin. Signs are counted likewise. A percentage is null where the mean size is within the margin. Agreement between methods doesn't show that they're right.", "quantities": [{"quantity": "the peak stress, in GPa", "methods_and_checks": [{"for": ["tension along [1 0 0]", "tension along [1 1 0]", "tension along [1 1 1]"], "about": "The ideal strength is the first peak of the true stress against the engineering strain, along a path that keeps the cell's periodicity and the symmetry that the load leaves. It is an upper bound for a crystal with no defects, and real ones usually fail far below it. Each functional followed its own path in VASP 6.6.1 (a patched build), but any value of HSE06's is an estimate from a single point. On the cases calculated so far, the main method missed its check against published measurements, most of them taken from abstracts or at second hand: the limit in tension should be at least the strength of the best whiskers, nanowires and sheets, and was 2.4 times that at the median of 31 axes. But it was over 10% below in 5, mostly fcc metals along [1 1 0], whose measurements are themselves doubtful. Over all, the order was right in 84% of the pairs whose measurements differ by over 30%."}, {"for": ["shear on (0 0 1) along [1 1 0]", "shear on (1 1 0) along [1 -1 0]", "shear on (1 1 1) along [1 1 -2]"], "about": "The ideal strength is the first peak of the true stress against the engineering strain, along a path that keeps the cell's periodicity and the symmetry that the load leaves. It is an upper bound for a crystal with no defects, and real ones usually fail far below it. Each functional followed its own path in VASP 6.6.1 (a patched build), but any value of HSE06's is an estimate from a single point. On the cases calculated so far, the main method missed its check against published measurements, most of them taken from abstracts or at second hand: a crystal's lowest limit in shear differed from the stress at an indenter's first pop-in by 38% (1.9 GPa) at the median of 22 crystals, and was the higher in 12, and the order was right in 83% of the pairs whose measurements differ by over 30%."}], "members": [{"member": "tension along [1 0 0]", "note": "In r²SCAN the path becomes unstable at about 8.5% strain and 6.13 GPa, which is 80% of its highest stress, by a soft phonon at Γ. Beyond that the crystal would leave this path. It may fail there, or turn into a less symmetric form that carries more, which wasn't followed.", "r2SCAN": 7.7, "PBEsol": 6.47, "RPBE": 3.38, "HSE06": 5.84}, {"member": "tension along [1 1 0]", "note": "In r²SCAN the path becomes unstable at about 12.6% strain and 11.8 GPa, which is 80% of its highest stress, by a soft phonon at Γ. Beyond that the crystal would leave this path. It may fail there, or turn into a less symmetric form that carries more, which wasn't followed.", "r2SCAN": 14.8, "PBEsol": 13.0, "RPBE": 8.46, "HSE06": 12.7}, {"member": "tension along [1 1 1]", "note": "In r²SCAN the path becomes unstable at about 16.1% strain and 21.8 GPa, which is 57% of its highest stress, by a long elastic wave that runs along about (1, 0, 0) in x, y and z and moves the atoms along (0, -0.2, -1). Beyond that the crystal would leave this path. It may fail there, or turn into a less symmetric form that carries more, which wasn't followed.", "r2SCAN": 38.3, "PBEsol": 36.1, "RPBE": 29.9, "HSE06": 37.5}, {"member": "shear on (0 0 1) along [1 1 0]", "r2SCAN": 10.6, "PBEsol": 9.43, "RPBE": 7.12, "HSE06": 9.65}, {"member": "shear on (1 1 0) along [1 -1 0]", "note": "In r²SCAN the path becomes unstable at about 11.7% strain and 4.97 GPa, which is 69% of its highest stress, by a soft phonon at Γ. Beyond that the crystal would leave this path. It may fail there, or turn into a less symmetric form that carries more, which wasn't followed.", "r2SCAN": 7.17, "PBEsol": 5.97, "RPBE": 3.02, "HSE06": 5.48}, {"member": "shear on (1 1 1) along [1 1 -2]", "note": "In r²SCAN the path becomes unstable at about 17.9% strain and 8.9 GPa, which is 71% of its highest stress, by a soft phonon at Γ. Beyond that the crystal would leave this path. It may fail there, or turn into a less symmetric form that carries more, which wasn't followed.", "r2SCAN": 12.6, "PBEsol": 10.8, "RPBE": 6.62, "HSE06": 10.5}], "agreement": {"margin": 0.2, "all methods": {"on_each_member's_sign": {"agree": 6, "disagree": 0}, "on_each_pair's_order": {"agree": 14, "disagree": 1}}, "PBEsol against r2SCAN": {"on_each_member's_sign": {"agree": 6, "disagree": 0}, "on_each_pair's_order": {"agree": 15, "disagree": 0}, "mean_difference": -1.57, "mean_absolute_difference_as_percent_of_the_mean_size": 10.3, "mean_absolute_difference_in_changes_between_members_as_percent_of_their_mean_size": 4.2}, "RPBE against r2SCAN": {"on_each_member's_sign": {"agree": 6, "disagree": 0}, "on_each_pair's_order": {"agree": 14, "disagree": 1}, "mean_difference": -5.45, "mean_absolute_difference_as_percent_of_the_mean_size": 35.8, "mean_absolute_difference_in_changes_between_members_as_percent_of_their_mean_size": 18.3}, "HSE06 against r2SCAN": {"on_each_member's_sign": {"agree": 6, "disagree": 0}, "on_each_pair's_order": {"agree": 15, "disagree": 0}, "mean_difference": -1.58, "mean_absolute_difference_as_percent_of_the_mean_size": 10.4, "mean_absolute_difference_in_changes_between_members_as_percent_of_their_mean_size": 5.7}}}, {"quantity": "the strain at the peak, in per cent", "methods_and_checks": [{"for": ["tension along [1 0 0]", "tension along [1 1 0]", "tension along [1 1 1]"], "about": "The ideal strength is the first peak of the true stress against the engineering strain, along a path that keeps the cell's periodicity and the symmetry that the load leaves. It is an upper bound for a crystal with no defects, and real ones usually fail far below it. Each functional followed its own path in VASP 6.6.1 (a patched build), but any value of HSE06's is an estimate from a single point. On the cases calculated so far, the main method missed its check against published measurements, most of them taken from abstracts or at second hand: the limit in tension should be at least the strength of the best whiskers, nanowires and sheets, and was 2.4 times that at the median of 31 axes. But it was over 10% below in 5, mostly fcc metals along [1 1 0], whose measurements are themselves doubtful. Over all, the order was right in 84% of the pairs whose measurements differ by over 30%."}, {"for": ["shear on (0 0 1) along [1 1 0]", "shear on (1 1 0) along [1 -1 0]", "shear on (1 1 1) along [1 1 -2]"], "about": "The ideal strength is the first peak of the true stress against the engineering strain, along a path that keeps the cell's periodicity and the symmetry that the load leaves. It is an upper bound for a crystal with no defects, and real ones usually fail far below it. Each functional followed its own path in VASP 6.6.1 (a patched build), but any value of HSE06's is an estimate from a single point. On the cases calculated so far, the main method missed its check against published measurements, most of them taken from abstracts or at second hand: a crystal's lowest limit in shear differed from the stress at an indenter's first pop-in by 38% (1.9 GPa) at the median of 22 crystals, and was the higher in 12, and the order was right in 83% of the pairs whose measurements differ by over 30%."}], "members": [{"member": "tension along [1 0 0]", "note": "In r²SCAN the path becomes unstable at about 8.5% strain and 6.13 GPa, which is 80% of its highest stress, by a soft phonon at Γ. Beyond that the crystal would leave this path. It may fail there, or turn into a less symmetric form that carries more, which wasn't followed.", "r2SCAN": 17.5, "PBEsol": 17.5, "RPBE": 15.0}, {"member": "tension along [1 1 0]", "note": "In r²SCAN the path becomes unstable at about 12.6% strain and 11.8 GPa, which is 80% of its highest stress, by a soft phonon at Γ. Beyond that the crystal would leave this path. It may fail there, or turn into a less symmetric form that carries more, which wasn't followed.", "r2SCAN": 25.0, "PBEsol": 27.5, "RPBE": 22.5}, {"member": "tension along [1 1 1]", "note": "In r²SCAN the path becomes unstable at about 16.1% strain and 21.8 GPa, which is 57% of its highest stress, by a long elastic wave that runs along about (1, 0, 0) in x, y and z and moves the atoms along (0, -0.2, -1). Beyond that the crystal would leave this path. It may fail there, or turn into a less symmetric form that carries more, which wasn't followed.", "r2SCAN": 47.5, "PBEsol": 50.0, "RPBE": 45.0}, {"member": "shear on (0 0 1) along [1 1 0]", "r2SCAN": 23.3, "PBEsol": 22.6, "RPBE": 17.5}, {"member": "shear on (1 1 0) along [1 -1 0]", "note": "In r²SCAN the path becomes unstable at about 11.7% strain and 4.97 GPa, which is 69% of its highest stress, by a soft phonon at Γ. Beyond that the crystal would leave this path. It may fail there, or turn into a less symmetric form that carries more, which wasn't followed.", "r2SCAN": 28.0, "PBEsol": 24.5, "RPBE": 21.0}, {"member": "shear on (1 1 1) along [1 1 -2]", "note": "In r²SCAN the path becomes unstable at about 17.9% strain and 8.9 GPa, which is 71% of its highest stress, by a soft phonon at Γ. Beyond that the crystal would leave this path. It may fail there, or turn into a less symmetric form that carries more, which wasn't followed.", "r2SCAN": 42.0, "PBEsol": 42.0, "RPBE": 35.0}], "agreement": {"margin": 2.0, "all methods": {"on_each_member's_sign": {"agree": 6, "disagree": 0}, "on_each_pair's_order": {"agree": 12, "disagree": 1, "too_close_to_tell": 2}}, "PBEsol against r2SCAN": {"on_each_member's_sign": {"agree": 6, "disagree": 0}, "on_each_pair's_order": {"agree": 12, "disagree": 1, "too_close_to_tell": 2}, "mean_difference": 0.133, "mean_absolute_difference_as_percent_of_the_mean_size": 5.0, "mean_absolute_difference_in_changes_between_members_as_percent_of_their_mean_size": 18.9}, "RPBE against r2SCAN": {"on_each_member's_sign": {"agree": 6, "disagree": 0}, "on_each_pair's_order": {"agree": 13, "disagree": 0, "too_close_to_tell": 2}, "mean_difference": -4.55, "mean_absolute_difference_as_percent_of_the_mean_size": 14.9, "mean_absolute_difference_in_changes_between_members_as_percent_of_their_mean_size": 18.8}}}]}